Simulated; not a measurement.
{"formula": "Sr5Si3", "space_group": "I4/mcm", "property": "magnetic ground state among collinear orders", "method": {"name": "r²SCAN", "program": "dft", "known_error": "On metals with no moment on V to Ni or in an f shell in our tests, it told rightly whether a magnet has a net moment or is an antiferromagnet in 4 of 7, gave moments to 7 of 18 that have no magnetic order, and made weak magnets' moments several times too large. Its competing phases and elements may have used any of our builds. Put on one zero, their energies agreed within 0.13 meV per atom in nine of ten, but about one magnetic run in fifty ended in another state."}, "notes": ["The moments are spins alone, and a site's is that within a sphere whose radius is about 0.4 of its atom's shortest bond.", "A label such as Si1 counts that element's sites, in the structure's order.", "The polarisation is averaged over about 0.1 eV."], "caution": "Some of these results are doubtful; see the notes after them.", "structure": {"cell": {"a": 8.076, "c": 15.838}, "sites": [["Sr", "4c", 0, 0, 0], ["Sr", "16l", 0.1802, 0.6802, 0.1408], ["Si", "4a", 0, 0, 0.25], ["Si", "8h", 0.3928, 0.8928, 0]], "relaxed_in": "r²SCAN", "starting_structure": "a guess, made by putting other elements into another crystal's structure, and relaxing or resizing it with learned potentials"}, "values": {"magnetic_order": "ferromagnetic", "kind_of_order_is_decided_in_this_method": false, "net_moment_μB_per_formula_unit": 0.19, "magnetisation_T": 0.009, "site_moments_μB": {"Si1": -0.05}, "spin_polarisation_at_fermi_level_percent": 29, "list_of_orders": [{"order": "parallel spins", "energy_meV_per_magnetic_atom": -11.5}, {"order": "no moments", "energy_meV_per_magnetic_atom": 0}]}, "ground_state": {"method": "r²SCAN", "program": "dft", "energy_above_hull_meV_per_atom": 1}, "notes_on_the_results": {"notes": ["By their coarse meshes of k-points, the list's energies can be several meV off.", "The crystal's relaxation began in space group P4/ncc with 32 atoms in the primitive cell, and ended within 0.03 Å of the higher symmetry of space group I4/mcm.", "The magnetic order is undecided, since a rougher run with opposed spins, which are slight within the atomic spheres, ended near or below parallel spins and wasn't followed up. The values are for the lowest of the other states. DFT often gives a metal weak moments that the real one lacks, so this one's may not be real.", "No state is clearly lower than this one, of those found from nine collinear starts. The list's distances and energies, per magnetic atom, are from rougher runs with fewer k-points, on the structure relaxed from parallel spins. With the two compared states relaxed and with the full k-points, the best other state lies 11.2 meV per magnetic atom higher. Most of the moment lies outside the spheres of the atoms that count as magnetic, so these energies aren't couplings between those atoms' spins. One rougher run, whose opposed spins are slight within the atomic spheres, ended 1.6 meV per magnetic atom above parallel spins, and isn't counted among the other states. So parallel spins may lead by less or not at all. The atoms that count as magnetic here are 1/3 of the Si."]}}